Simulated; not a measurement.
{"step": "SiH2CH3* → CH3* + SiH2*", "face": "W(110)", "method": "r²SCAN+rVV10 single points in two plane-wave PAW programs, our DFT code and VASP 6.6.1 (at 600 eV, mostly on its GW or hard potentials, with real-space projectors and from a rough start in RPBE), on a saddle and the minima on its two sides, as rev-vdW-DF2 made them from a learned potential's path. They share the slab of 64 atoms, the k-mesh and the smearing. Both values are without spin, so that they can be compared. rev-vdW-DF2 found no moment at the saddle, though r²SCAN may have a lower, magnetic state. The minima needn't be the lowest states of the reactants and products, and a star marks what is adsorbed. This tests the programs, and says nothing of the functional's own error.", "bonded": {"before": "Si to 3 W; H to 1 W", "top": "C to 1 W; Si to 4 W; H to 1 W", "after": "C to 2 W; H to 1 W (×2); Si to 4 W"}, "top_above_the_minimum_before_it_eV": {"our DFT code": 0.315, "VASP": 0.319, "difference": "0.004 eV, 1.3% of their mean size"}, "top_above_the_minimum_after_it_eV": {"our DFT code": 0.906, "VASP": 0.911, "difference": "0.005 eV, 0.6% of their mean size"}, "run_times": ["r²SCAN+rVV10 single point on a slab in our DFT code, with a search for lower electronic states, 3 runs (71 atoms): 216 to 240 s each on 16 vCPUs (AMD EPYC)."]}